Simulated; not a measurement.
{"capacitor": "A film of polar (Pca2₁) ZrO₂ (001), 8 cation planes thick, at the polar bulk's lattice, between W(110) electrodes, polarised upwards, with one O moved from the film's outermost layer into the electrode at the bottom face", "model": "It's a periodic stack at 0 K, which starts as one domain with abrupt, coherent interfaces, though the search may move their outermost anions. One slab of the electrode joins the film's top to the next image's bottom, which shorts the capacitor. The cell's area is 80.0 Å², each plane has 6 of the film's cations, and the electrodes are strained onto it. Unless a change is named, the film starts stoichiometric, with each face ending in half of a plane of O, one for each outermost cation. Polarisation is counted from the cubic fluorite's, with every O kept between its two planes of cations.", "method": "Plane-wave PAW DFT in VASP 6.6.1 at 520 eV, with 2 irreducible k-points, Gaussian smearing of 0.15 eV and no spin. For each face the learned potential PET-MAD proposed structures, from a basin-hopping search of the registry and the outermost atoms' places, at one orientation of the electrode. Where it found several low ones, they were ranked by three DFT steps each, in a film of 6 cation planes whose middle was held as in the bulk. The whole stack's atoms and its third cell vector were then relaxed in r²SCAN+rVV10, with PET-MAD proposing the steps. Every other method is a single point on that structure. In that relaxed stack PET-MAD tried 18 anions to take and 24 places for the atom. After three DFT steps its best starts had 0.00 eV and 0.12 eV over the one that was relaxed in r²SCAN+rVV10, as a neutral cell. The defect repeats every 80 Å² (1.3×10¹⁴ cm⁻²), with its nearest image 5.3 Å away. A defect can trade electrons with the electrodes, and a charged one is then a sheet of charge, which can cost more than a dilute one would. No atom enters or leaves the cell. Where atoms took each other's sites, the defect is given where it ended. The emptied site is carried with the cation planes beside it. The bands' shifts are those of the electrostatic potential at the cations. A barrier is the distance from the Fermi level to the film's band edge, extrapolated to its outermost cations along the straight line of the electrostatic potential at its middle's atoms, whose slope is the field. In a polar (001) fluorite that line is fitted with a tail from each face, which falls to 31% a plane, so its field is the one that the middle would have without the faces' distortions. r²SCAN+rVV10's edges are those of a crystal that repeats the film's middle, on a Γ-centred mesh and without spin–orbit coupling. A layer's offset is null where it lacks a fifth or more of the bulk's anions. The outermost layer has the O on both sides of the outermost cations.", "known_errors": "Against measurements of which electrode takes more oxygen from Hf₀.₅Zr₀.₅O₂, three of four pairs are in the right order, which just misses our mark. TiN rightly comes before RuO₂, Mo and Pt, but W wrongly comes after Pt, by 0.3 eV (9%). Faces of nearly the same energy can have very different barriers, and the search can miss a lower one. Between HfO₂, Hf₀.₅Zr₀.₅O₂ and ZrO₂ on one electrode, beyond the usual shift between those films, 30% of the barriers differed by over 0.25 eV (14% of their mean), and the worst by 2.5 eV, which can reverse the change on switching. So such a difference may come from the face that was found, and not from the film or electrode.", "numerical_checks": "The relaxation took 4 DFT points, and left a largest force of 0.056 eV/Å. A single point with spin ended with no moment over 0.05 µB.", "the_film's_bulk": {"lattice": "stress-free", "atoms_in_its_cell": 12, "that_cell's_r²SCAN+rVV10_edges_A": [5.269, 5.059, 5.081], "angles_deg": [90.0, 90.0, 90.0], "gaps_eV": {"r²SCAN+rVV10": 4.39, "PBEsol": 3.83, "LDA": 3.79, "RPBE": 3.93, "TASK": 5.1, "HSE06": 5.53}, "the_polar_phase's_r²SCAN+rVV10_polarisation_across_the_film_uC_per_cm2": 54.3, "its_PBEsol_optical_permittivity": 5.43}, "the_electrodes": {"crystal": "bcc W", "face": "W(110)", "r²SCAN+rVV10_bulk_a_b_c_A": [3.153, 3.153, 3.153], "principal_strains_to_fit_the_film_percent": [2.6, 0.8], "atomic_planes": 5, "atoms_in_its_first_plane": {"W": 11}}, "energy_to_make_it_eV": {"r²SCAN+rVV10": 2.75, "PBEsol": 2.52, "LDA": 2.39, "RPBE": 2.8, "the_methods_agree_in_sign": "yes", "PBEsol_on_a_finer_k-mesh": 2.57}, "without_the_defect": {"outcome": "It stays polar, with 105% of the bulk's polarisation across its middle.", "r²SCAN+rVV10_barriers_at_the_bottom_and_top_eV": {"for_electrons": [1.58, 1.93], "for_holes": [2.83, 2.49]}, "r²SCAN+rVV10_upward_field_MV_per_cm": 1.9}, "r²SCAN+rVV10_surroundings": {"the_emptied_site": {"height_above_the_bottom_cation_plane_A": -1.4, "its_nearest_atoms_before_A": "W 2.04; W 2.25; W 2.27; Zr 2.33; Zr 2.54; O 2.69; O 2.77; O 2.82", "and_after_A": "W 1.90; W 2.24; W 2.26; Zr 2.32; Zr 2.55; O 2.61; O 2.70; O 2.80"}, "the_moved_or_added_atom": {"height_above_the_bottom_cation_plane_A": -3.38, "its_nearest_atoms_A": "W 2.05; W 2.06; W 2.09; W 2.12; W 2.23; O 2.46; O 2.74; W 2.93", "Bader_charge_e": -1.18, "depth_past_the_electrode's_first_plane_of_metal_A": 0.63}, "electrons_that_the_electrode's_own_atoms_gain_at_the_bottom_and_top_by_Bader": [-0.06, -0.06], "cation_planes_from_the_bottom": {"height_A": [0.0, 2.51, 5.06, 7.59, 10.13, 12.66, 15.19, 17.69], "cations'_offset_above_their_layer's_anions_A": [null, 0.28, 0.3, 0.3, 0.31, 0.31, 0.31, null], "that_offset_in_the_bulk_A": [0.29, 0.29, 0.29, 0.29, 0.29, 0.29, 0.29, 0.29], "states_at_the_Fermi_level_per_eV_and_cation": [0.099, 0.0061, 0.00027, 2.2e-05, 4.2e-05, 0.00053, 0.0073, 0.18], "cations'_mean_Bader_charge_e": [2.43, 2.68, 2.68, 2.68, 2.68, 2.68, 2.67, 2.29], "that_offset_without_the_defect_A": [null, 0.28, 0.3, 0.3, 0.31, 0.31, 0.31, null], "the_defect's_shift_of_the_bands_against_the_Fermi_level_eV": [0.1, 0.03, 0.02, 0.01, 0.01, 0.01, 0.01, 0.0]}}, "r²SCAN+rVV10_structure": {"formula": "O96Zr48W55", "cell_A": [[5.269, 0.0, 0.0], [0.0, 15.177, 0.0], [1.748, -2.612, 31.811]], "only_these_atoms_are_printed": "those within 4.5 Å of the defect", "the_emptied_site_x_y_z_A": [0.63, 3.09, -1.4], "atoms_x_y_z_A": "W 4.62 0.19 -7.18; W 2.24 13.97 -7.12; W 5.11 12.59 -7.12; W 0.77 14.76 -5.06; W 0.28 2.29 -5.01; W 2.69 3.64 -4.99; W 3.12 0.92 -4.99; W 5.11 4.99 -4.97; W 4.19 10.50 -4.95; W 1.35 11.84 -4.89; W 3.62 13.28 -4.85; O 5.18 13.91 -3.38; W 0.47 9.65 -2.86; W 1.50 1.62 -2.85; W 3.70 5.73 -2.83; W 4.10 3.01 -2.76; W 0.77 6.96 -2.75; W 4.28 0.46 -2.75; W 1.29 4.31 -2.70; W 1.88 14.24 -2.68; W 2.93 10.95 -2.67; W 5.22 12.02 -2.49; O 3.16 4.28 -1.37; O 3.42 14.33 -1.33; O 0.78 13.40 -1.14; Zr 2.44 2.55 -0.06; Zr 5.01 5.05 -0.03; Zr 5.09 15.08 0.02; Zr 2.47 12.69 0.04; O 3.33 6.05 0.68; O 0.77 1.55 0.70; O 3.42 0.96 0.76; O 0.71 6.61 0.77; O 1.35 4.00 1.04; O 4.00 3.58 1.10; Zr 0.08 2.59 2.45"}, "run_times": ["r²SCAN+rVV10 relaxation of the film's bulk crystal in VASP (12 atoms): 608 s on 32 vCPUs (AMD EPYC).", "r²SCAN+rVV10, PBEsol, LDA, RPBE, TASK band edges of the film's bulk crystal in VASP (12 atoms): 92 s on 32 vCPUs (AMD EPYC).", "HSE06 band edges of the film's bulk crystal in VASP (12 atoms): 2,387 s on 32 vCPUs (AMD EPYC).", "r²SCAN+rVV10 Berry phases and PBEsol optical permittivity of the film's bulk crystal in VASP (12 atoms): 736 s on 32 vCPUs (AMD EPYC).", "r²SCAN+rVV10 relaxation of an electrode's bulk crystal in VASP (2 atoms): 181 s on 16 vCPUs (AMD EPYC).", "search for an interface's structure with the learned potential PET-MAD, 2 runs (127 atoms): 561 to 892 s each on 32 vCPUs (AMD EPYC, Intel Xeon).", "first relaxation of a capacitor with the learned potential PET-MAD, 8 runs (163 to 199 atoms): 16 to 21 s each on 8 vCPUs (AMD EPYC, Intel Xeon).", "r²SCAN+rVV10 relaxation of a capacitor in VASP, with steps from PET-MAD, 10 runs (163 to 199 atoms): 1,893 to 3,927 s each on 32 vCPUs (AMD EPYC, Intel Xeon).", "search for a defect's site with the learned potential PET-MAD (199 atoms): 436 s on 32 vCPUs (AMD EPYC).", "r²SCAN+rVV10 single point of a capacitor in VASP, with Bader charges by critic2, 2 runs (199 atoms): 1,187 to 1,422 s each on 32 vCPUs (AMD EPYC, Intel Xeon).", "PBEsol, LDA, RPBE single points of a capacitor in VASP, 2 runs (199 atoms): 1,298 to 1,473 s each on 32 vCPUs (AMD EPYC).", "PBEsol single point of a capacitor in VASP, 2 runs (199 atoms): 1,033 to 1,374 s each on 32 vCPUs (AMD EPYC, Intel Xeon).", "r²SCAN+rVV10 single point of a capacitor with spin in VASP, 2 runs (199 atoms): 2,088 to 2,866 s each on 32 vCPUs (AMD EPYC, Intel Xeon).", "TASK single point of a capacitor in VASP (199 atoms): 1,784 s on 32 vCPUs (AMD EPYC).", "r²SCAN+rVV10 band edges and Berry phase of a crystal that repeats the film's middle in VASP (12 atoms): 105 s on 32 vCPUs (AMD EPYC)."]}